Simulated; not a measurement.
{"subject": "Diffusion of Ru along the coincidence interface of Rh(111) with Ta-terminated WC-type TaN(0001)", "series": ["Solutes and the host's own atoms diffusing along the coincidence interface of Rh(111) with Ta-terminated WC-type TaN(0001), in which the moving element changes", "Diffusion of Ru along interfaces of Rh (fcc), in which the liner or cap changes"], "method": "Plane-wave PAW r²SCAN, at a cutoff of 510 eV, with no spin–orbit coupling, zero-point energy, tunnelling or entropy. The periodic cell has 187 sites and one defect, 10.7 Å from its images. Its size is fixed, as are the atoms at its second interface, 13.3 Å away through the Rh and 10.9 Å on the other side. The perfect crystal's cell has 108 sites, and meshes that are about as dense. A learned potential proposed the defect's forms and the hops between them, some of several atoms at once, from 4.5 Å into the Rh, where heights are negative, to 1.0 Å beyond the interface. The guest wasn't tried on the sites of the TaN or inside that, where it may lie lower. An optimiser of ours then relaxed on r²SCAN's forces the forms that might be lowest, and the forms and saddles of the lowest routes, aiming at 0.03 eV/Å, on 4 k-points and with a Gaussian smearing of 0.25 eV. Those runs had no spin. It passed by those of the host's hops that the potential, corrected by the case's DFT results, put about 0.3 eV or more under their route's top. Hops in which atoms pass from site to site in a ring round the cell were left out. Each relaxed hop was traced from end to end, in steps that move no atom by more than about 1 Å, so a short one may have no points but its ends and its top. No frequencies were calculated. Each energy is a single point on 25 k-points, with a search for lower electronic states, extrapolated from a smearing of 0.15 eV. There the program solves a few k-points and interpolates to the rest, and the search's trials take a coarser mesh. The other methods are such single points on r²SCAN's deciding structures, on 25 k-points, scaled to their own volume of Rh: PBEsol (480 eV, lengths × 0.9943) and RPBE (480 eV, lengths × 1.0142). Lengths, charges and moments are r²SCAN's. A route is a chain of hops that carries Ru on without end, at least partly along the named direction, and its migration barrier is its highest point over that defect's lowest form. A guest and its vacancy or extra atom travel together, within about half the cell's width, so routes on which they part are left out. Each activation energy counts from the lowest state in its own cell, so where the interface binds the mover it can have a higher one than the crystal and still carry more. An activation energy adds the cost of forming that defect from the lowest state of Ru in the same cell, with the host's atoms taken from or given to the perfect crystal.", "known_errors": "In random cases without a gap, a second search, twice as hard and on another potential, changed the easiest direction's value by 0.03 eV on average (2% of the mean value), and by over 0.1 eV in 4 of 32, and the other direction's by 0.02 eV on average (1% of the mean value), and by over 0.1 eV in 3 of 32. In tests, mostly of metals' grain boundaries, a new search in a cell of about twice the area changed the easiest direction's value by 0.15 eV on average (8% of the mean value), and by over 0.1 eV in 7 of 12, and the other direction's by 0.13 eV on average (6% of the mean value), and by over 0.1 eV in 3 of 11. One ordered boundary or interface at 0 K isn't a real one, which is more disordered and has many routes.", "lab_check": "This sort missed its lab check, of activation energies along wires' interfaces. Differences between liners or caps were off by 0.39 eV, or 128% of their measured size. Real liners and caps are often amorphous, and ours are crystals.", "clean_interface": {"method": "r²SCAN", "surface_cells_of_wire_and_partner": [16, 13], "angle_between_their_shortest_lattice_vectors_deg": 13.9, "wire_strain_percent": 0, "partner_principal_strains_percent": [1.5, 1.5], "wire_thickness_A": 13.3, "partner_thickness_A": 10.9, "wire_atoms_in_a_full_layer": 16, "wire_atoms_added_at_the_interface": 0, "wires_outer_layers": [{"atoms": 16, "spacing_from_the_partners_first_layer_A": 2.23}], "pairs_across_the_interface": {"Rh-N": {"shortest_A": 3.6}, "Rh-Ta": {"shortest_A": 2.46, "within_3.74_A": {"pairs_per_nm2": 54.0, "mean_A": 2.97}}}, "work_of_separation_J_m2": 5.8, "work_of_parting_one_layer_within_the_wire_J_m2": 3.48, "found_by": "learned potentials' searches over translations and the number of the wire's atoms, with the lowest forms relaxed in r²SCAN. The orientation and termination were chosen, and the interface was kept sharp."}, "doubts": ["Some of these results are doubtful; see the notes after them."], "in_the_perfect_crystal": [{"defect": "Ru on a site", "searched": {"PET-MAD": {"starts": 5, "forms": 1}, "r²SCAN": {"forms": 1}}, "forms": [{"form": "A", "Ru": {"neighbours_A": {"Rh": [2.67, 2.67, 2.67, 2.67, 2.67, 2.67, 2.67, 2.67, 2.67, 2.67, 2.67, 2.67]}, "next_atom_beyond_those_A": 3.8, "Voronoi_volume_A3": 13.5, "from_the_nearest_Rh_site_A": 0.0, "Bader_charge_e": 0.25}, "over_the_lowest_form_eV": {"r²SCAN": 0.0}}], "lowest_form_over_the_lowest_state_of_Ru_here_eV": {"r²SCAN": 0.0, "PBEsol": 0.0, "RPBE": 0.0}}, {"defect": "Ru in place of Rh, with one Rh vacancy", "searched": {"PET-MAD": {"starts": 20, "forms": 5, "paths": 11}, "r²SCAN": {"forms": 5, "paths": 1}}, "forms": [{"form": "A", "Ru": {"neighbours_A": {"Rh": [2.66, 2.66, 2.66, 2.66, 2.67, 2.67, 2.68, 2.68, 2.68, 2.68, 2.69, 2.69]}, "next_atom_beyond_those_A": 3.79, "Voronoi_volume_A3": 13.6, "from_the_nearest_Rh_site_A": 0.02, "Bader_charge_e": 0.25}, "emptiest_Rh_site_before_it_was_emptied": {"neighbours_A": {"Rh": [2.69, 2.69, 2.69, 2.69, 2.69, 2.69, 2.69, 2.69, 2.69, 2.69, 2.69, 2.69]}, "next_atom_beyond_those_A": 3.8, "Voronoi_volume_A3": 13.7}, "nearest_atom_to_that_site_now_A": 2.64, "Ru_to_that_A": 5.35, "over_the_lowest_form_eV": {"r²SCAN": 0.0}}, {"form": "B", "Ru": {"neighbours_A": {"Rh": [2.66, 2.66, 2.66, 2.66, 2.67, 2.67, 2.67, 2.67, 2.69, 2.69, 2.69, 2.69]}, "next_atom_beyond_those_A": 3.8, "Voronoi_volume_A3": 13.5, "from_the_nearest_Rh_site_A": 0.02, "Bader_charge_e": 0.23}, "emptiest_Rh_site_before_it_was_emptied": {"neighbours_A": {"Rh": [2.69, 2.69, 2.69, 2.69, 2.69, 2.69, 2.69, 2.69, 2.69, 2.69, 2.69, 2.69]}, "next_atom_beyond_those_A": 3.8, "Voronoi_volume_A3": 13.7}, "nearest_atom_to_that_site_now_A": 2.64, "Ru_to_that_A": 3.78, "over_the_lowest_form_eV": {"r²SCAN": 0.02}}, {"form": "C", "Ru": {"neighbours_A": {"Rh": [2.67, 2.67, 2.67, 2.67, 2.67, 2.67, 2.67, 2.68, 2.68, 2.68, 2.69, 2.69]}, "next_atom_beyond_those_A": 3.8, "Voronoi_volume_A3": 13.5, "from_the_nearest_Rh_site_A": 0.0, "Bader_charge_e": 0.24}, "emptiest_Rh_site_before_it_was_emptied": {"neighbours_A": {"Rh": [2.69, 2.69, 2.69, 2.69, 2.69, 2.69, 2.69, 2.69, 2.69, 2.69, 2.69, 2.69]}, "next_atom_beyond_those_A": 3.8, "Voronoi_volume_A3": 13.7}, "nearest_atom_to_that_site_now_A": 2.64, "Ru_to_that_A": 4.65, "over_the_lowest_form_eV": {"r²SCAN": 0.05}}, {"form": "D", "Ru": {"neighbours_A": {"Rh": [2.63, 2.63, 2.64, 2.64, 2.66, 2.66, 2.66, 2.68, 2.68, 2.68, 2.68]}, "next_atom_beyond_those_A": 3.76, "Voronoi_volume_A3": 14.3, "from_the_nearest_Rh_site_A": 0.01, "Bader_charge_e": 0.25}, "emptiest_Rh_site_before_it_was_emptied": {"neighbours_A": {"Rh": [2.69, 2.69, 2.69, 2.69, 2.69, 2.69, 2.69, 2.69, 2.69, 2.69, 2.69, 2.69]}, "next_atom_beyond_those_A": 3.8, "Voronoi_volume_A3": 13.7}, "nearest_atom_to_that_site_now_A": 2.63, "Ru_to_that_A": 2.67, "over_the_lowest_form_eV": {"r²SCAN": 0.08}}], "lowest_form_over_the_lowest_state_of_Ru_here_eV": {"r²SCAN": 1.79, "PBEsol": 2.03, "RPBE": 1.68}, "main_hops": [{"hop": 1, "between_forms": ["D", "D"], "atoms_that_move_A": [["Ru", 2.66]], "Ru_at_the_top": {"neighbours_A": {"Rh": [2.44, 2.44, 2.44, 2.44, 2.88, 2.89, 2.9, 2.9]}, "next_atom_beyond_those_A": 3.53, "Voronoi_volume_A3": 17.0, "Bader_charge_e": 0.4, "moment_muB": 1.63}, "top_over_its_two_ends_eV": {"r²SCAN": [2.04, 2.04]}, "top_over_the_lowest_form_eV": {"r²SCAN": 2.12}}], "lowest_route_in_any_direction": {"hops_in_a_repeat": 4, "repeat_A": 2.69, "highest_hop": 1, "migration_barrier_eV": {"r²SCAN": 2.12, "PBEsol": 2.4, "RPBE": 2.08}}}, {"defect": "Ru as an interstitial, or on a site beside an interstitial Rh atom", "not_calculated": "The learned potential put this defect's forms, and any routes that it found, over 1 eV above another's."}], "at_the_interface": [{"defect": "Ru on a site", "searched": {"PET-MAD": {"starts": 28, "forms": 12}, "r²SCAN": {"forms": 8}}, "forms": [{"form": "A", "Ru": {"height_A": -3.39, "neighbours_A": {"Rh": [2.64, 2.64, 2.65, 2.65, 2.65, 2.66, 2.68, 2.68, 2.71, 2.72, 2.73, 2.81]}, "next_atom_beyond_those_A": 3.74, "Voronoi_volume_A3": 13.7, "from_the_nearest_Rh_site_A": 0.01, "Bader_charge_e": 0.22}, "over_the_lowest_form_eV": {"r²SCAN": 0.0}}, {"form": "B", "Ru": {"height_A": -3.39, "neighbours_A": {"Rh": [2.65, 2.65, 2.65, 2.65, 2.65, 2.65, 2.67, 2.67, 2.67, 2.76, 2.76, 2.76]}, "next_atom_beyond_those_A": 3.8, "Voronoi_volume_A3": 13.6, "from_the_nearest_Rh_site_A": 0.01, "Bader_charge_e": 0.23}, "over_the_lowest_form_eV": {"r²SCAN": 0.02}}, {"form": "C", "Ru": {"height_A": -3.44, "neighbours_A": {"Rh": [2.61, 2.63, 2.65, 2.65, 2.65, 2.66, 2.67, 2.69, 2.7, 2.7, 2.72, 2.75]}, "next_atom_beyond_those_A": 3.74, "Voronoi_volume_A3": 13.5, "from_the_nearest_Rh_site_A": 0.0, "Bader_charge_e": 0.22}, "over_the_lowest_form_eV": {"r²SCAN": 0.03}}], "lowest_form_over_the_lowest_state_of_Ru_here_eV": {"r²SCAN": 0.0, "PBEsol": 0.0, "RPBE": 0.0}}, {"defect": "Ru in place of Rh, with one Rh vacancy", "searched": {"PET-MAD": {"starts": 292, "forms": 287, "paths": 402}, "r²SCAN": {"forms": 40, "paths": 19, "further_tops_looked_at": 11}}, "forms": [{"form": "A", "Ru": {"height_A": -3.36, "neighbours_A": {"Rh": [2.63, 2.64, 2.65, 2.66, 2.66, 2.67, 2.68, 2.69, 2.71, 2.72, 2.74, 2.77]}, "next_atom_beyond_those_A": 3.76, "Voronoi_volume_A3": 13.7, "from_the_nearest_Rh_site_A": 0.09, "Bader_charge_e": 0.21}, "emptiest_Rh_site_before_it_was_emptied": {"height_A": -1.27, "neighbours_A": {"Ta": [2.46], "Rh": [2.62, 2.63, 2.64, 2.66, 2.66, 2.68, 2.7, 2.71, 2.72]}, "next_atom_beyond_those_A": 3.44, "Voronoi_volume_A3": 14.2}, "nearest_atom_to_that_site_now_A": 2.29, "Ru_to_that_A": 3.6, "over_the_lowest_form_eV": {"r²SCAN": 0.0}}, {"form": "B", "Ru": {"height_A": -3.37, "neighbours_A": {"Rh": [2.63, 2.64, 2.65, 2.65, 2.66, 2.67, 2.67, 2.68, 2.71, 2.72, 2.73, 2.84]}, "next_atom_beyond_those_A": 3.73, "Voronoi_volume_A3": 13.7, "from_the_nearest_Rh_site_A": 0.09, "Bader_charge_e": 0.21}, "emptiest_Rh_site_before_it_was_emptied": {"height_A": -1.27, "neighbours_A": {"Ta": [2.46], "Rh": [2.62, 2.63, 2.64, 2.66, 2.66, 2.68, 2.7, 2.71, 2.72]}, "next_atom_beyond_those_A": 3.44, "Voronoi_volume_A3": 14.2}, "nearest_atom_to_that_site_now_A": 2.29, "Ru_to_that_A": 4.71, "over_the_lowest_form_eV": {"r²SCAN": 0.02}}, {"form": "C", "Ru": {"height_A": -1.09, "neighbours_A": {"Rh": [2.56, 2.63, 2.68, 2.71, 2.73, 2.73, 2.75, 2.75, 2.86], "Ta": [2.67, 2.68, 3.2]}, "next_atom_beyond_those_A": 3.68, "Voronoi_volume_A3": 14.4, "from_the_nearest_Rh_site_A": 0.12, "Bader_charge_e": -0.19}, "emptiest_Rh_site_before_it_was_emptied": {"height_A": -1.27, "neighbours_A": {"Ta": [2.46], "Rh": [2.62, 2.63, 2.64, 2.66, 2.66, 2.68, 2.7, 2.71, 2.72]}, "next_atom_beyond_those_A": 3.44, "Voronoi_volume_A3": 14.2}, "nearest_atom_to_that_site_now_A": 2.29, "Ru_to_that_A": 5.18, "over_the_lowest_form_eV": {"r²SCAN": 0.09}}, {"form": "D", "Ru": {"height_A": -1.15, "neighbours_A": {"Rh": [2.49, 2.62, 2.62, 2.65, 2.67, 2.67, 2.69, 2.94], "Ta": [2.69, 2.75, 3.11]}, "next_atom_beyond_those_A": 3.76, "Voronoi_volume_A3": 14.8, "from_the_nearest_Rh_site_A": 0.12, "Bader_charge_e": -0.21}, "emptiest_Rh_site_before_it_was_emptied": {"height_A": -1.13, "neighbours_A": {"Ta": [2.48, 3.06, 3.14], "Rh": [2.61, 2.62, 2.69, 2.7, 2.71, 2.75, 2.76, 2.77, 2.8]}, "next_atom_beyond_those_A": 3.75, "Voronoi_volume_A3": 14.5}, "nearest_atom_to_that_site_now_A": 1.93, "Ru_to_that_A": 2.85, "over_the_lowest_form_eV": {"r²SCAN": 0.55}}, {"form": "E", "Ru": {"height_A": -1.09, "neighbours_A": {"Rh": [2.42, 2.58, 2.61, 2.68, 2.78, 2.81, 2.92], "Ta": [2.52, 2.93, 3.03]}, "next_atom_beyond_those_A": 3.31, "Voronoi_volume_A3": 15.6, "from_the_nearest_Rh_site_A": 1.3, "Bader_charge_e": -0.2}, "emptiest_Rh_site_before_it_was_emptied": {"height_A": -1.08, "neighbours_A": {"Rh": [2.58, 2.66, 2.66, 2.69, 2.75, 2.75, 2.76, 2.79, 2.88], "Ta": [2.67, 2.69, 3.06]}, "next_atom_beyond_those_A": 3.8, "Voronoi_volume_A3": 14.4}, "nearest_atom_to_that_site_now_A": 1.35, "Ru_to_that_A": 1.47, "host_atoms_well_off_their_sites": 2, "over_the_lowest_form_eV": {"r²SCAN": 1.4}}], "lowest_form_over_the_lowest_state_of_Ru_here_eV": {"r²SCAN": 1.33, "PBEsol": 1.42, "RPBE": 1.28}, "main_hops": [{"hop": 1, "between_forms": ["one that isn't listed", "one that isn't listed"], "atoms_that_move_A": [["Rh", 2.13]], "Rh_at_the_top": {"height_A": -0.97, "neighbours_A": {"Rh": [2.57, 2.6, 2.71], "Ta": [2.58, 2.59]}, "next_atom_beyond_those_A": 3.03, "Voronoi_volume_A3": 17.9, "Bader_charge_e": -0.5}, "top_over_the_lowest_form_eV": {"r²SCAN": 1.58}}, {"hop": 2, "between_forms": ["one that isn't listed", "one that isn't listed"], "atoms_that_move_A": [["Rh", 1.47], ["Rh", 1.33], ["Rh", 0.92]], "Rh_at_the_top": {"height_A": -1.08, "neighbours_A": {"Rh": [2.48, 2.59, 2.73, 2.78, 2.81, 3.0], "Ta": [2.51, 2.85], "Ru": [2.64]}, "next_atom_beyond_those_A": 3.26, "Voronoi_volume_A3": 16.4, "Bader_charge_e": -0.41}, "top_over_the_lowest_form_eV": {"r²SCAN": 1.59}}, {"hop": 3, "between_forms": ["one that isn't listed", "one that isn't listed"], "atoms_that_move_A": [["Rh", 2.11]], "Rh_at_the_top": {"height_A": -0.97, "neighbours_A": {"Rh": [2.58, 2.6], "Ta": [2.58, 2.59], "Ru": [2.7]}, "next_atom_beyond_those_A": 3.02, "Voronoi_volume_A3": 17.8, "Bader_charge_e": -0.51}, "top_over_the_lowest_form_eV": {"r²SCAN": 1.6}}, {"hop": 4, "between_forms": ["D", "E"], "atoms_that_move_A": [["Rh", 2.87], ["Ru", 1.56], ["Rh", 1.41], ["Rh", 1.03], ["Rh", 0.9]], "Ru_at_the_top": {"height_A": -1.1, "neighbours_A": {"Rh": [2.46, 2.56, 2.61, 2.69, 2.71, 2.77, 3.04], "Ta": [2.52, 2.89]}, "next_atom_beyond_those_A": 3.36, "Voronoi_volume_A3": 16.1, "Bader_charge_e": -0.19}, "top_over_its_two_ends_eV": {"r²SCAN": [1.1, 0.25]}, "top_over_the_lowest_form_eV": {"r²SCAN": 1.65}}], "lowest_route_along_[-101]": {"hops_in_a_repeat": 29, "repeat_A": {"[-101]": 5.38, "[1-21]": 9.31}, "highest_hop": 4, "migration_barrier_eV": {"r²SCAN": 1.65, "PBEsol": 1.89, "RPBE": 1.51}}, "lowest_route_along_[1-21]": {"hops_in_a_repeat": 29, "repeat_A": {"[-101]": 5.38, "[1-21]": 9.31}, "highest_hop": 4, "migration_barrier_eV": {"r²SCAN": 1.65, "PBEsol": 1.89, "RPBE": 1.51}}}, {"defect": "Ru as an interstitial, or on a site beside an interstitial Rh atom", "not_calculated": "The learned potential put this defect's forms, and any routes that it found, over 1 eV above another's."}], "result": {"in the perfect crystal": {"carried_in_r²SCAN_by": "Ru in place of Rh, with one Rh vacancy", "activation_energy_eV": {"r²SCAN": 3.91, "PBEsol": 4.44, "RPBE": 3.76}}, "along [-101]": {"carried_in_r²SCAN_by": "Ru in place of Rh, with one Rh vacancy", "activation_energy_eV": {"r²SCAN": 2.98, "PBEsol": 3.31, "RPBE": 2.79}}, "along [1-21]": {"carried_in_r²SCAN_by": "Ru in place of Rh, with one Rh vacancy", "activation_energy_eV": {"r²SCAN": 2.98, "PBEsol": 3.31, "RPBE": 2.79}}, "segregation_energy_eV_negative_if_bound": {"r²SCAN": 0.08, "PBEsol": 0.06, "RPBE": 0.07}, "easiest_top_over_the_lowest_state_in_the_perfect_crystal_eV": {"r²SCAN": 3.06, "PBEsol": 3.37, "RPBE": 2.86}, "easiest_direction_less_the_perfect_crystal_eV": {"r²SCAN": -0.93, "PBEsol": -1.12, "RPBE": -0.97}, "agreement": "The methods agree on the sign. In r²SCAN, PBEsol and RPBE the activation energy is lower along the interface. They span 0.19 eV, or 17% of the largest.", "with_the_segregation_energy_counted": {"about": "That difference plus the segregation energy is the change in the activation energy of the flux of Ru, while it's dilute and in equilibrium with the perfect crystal. A strongly bound one soon fills its sites, and then gains less.", "easiest_direction_less_the_perfect_crystal_eV": {"r²SCAN": -0.85, "PBEsol": -1.06, "RPBE": -0.9}, "agreement": "The methods agree on the sign. In r²SCAN, PBEsol and RPBE that flux has a lower activation energy along the interface. They span 0.21 eV, or 20% of the largest."}, "log10_rates": {"about": "The common logarithm of (kT/h) exp(−E/kT), per second, with that activation energy as E. The prefactor is assumed, and entropies and correlation are left out, so it may be off by a few powers of ten.", "at_100_C": {"easiest direction": {"r²SCAN": -27.4, "PBEsol": -31.8, "RPBE": -24.8, "spread": 7.0}, "perfect crystal": {"r²SCAN": -39.9, "PBEsol": -47.1, "RPBE": -37.9, "spread": 9.2}}, "at_400_C": {"easiest direction": {"r²SCAN": -9.2, "PBEsol": -11.6, "RPBE": -7.7, "spread": 3.9}, "perfect crystal": {"r²SCAN": -16.1, "PBEsol": -20.1, "RPBE": -15.0, "spread": 5.1}}}}, "structures": {"of": "Ru in place of Rh, with one Rh vacancy, at the interface, relaxed in r²SCAN", "cell_A": [[10.7495, 0.0, 0.0], [-5.3747, 9.3093, 0.0], [-5.3747, 3.1031, 24.1894]], "interface_at_z_A": 12.09, "symbols": "N N N N N N N N N N N N N Ta Ta Ta Ta Ta Ta Ta Ta Ta Ta Ta Ta Ta Rh Rh Rh Rh Rh Rh Rh Rh Rh Rh Rh Rh Rh Rh Rh Rh Ta Ta Ta Ta Ta Ta Ta Ta Ta Ta Ta Ta Ta N N N N N N N N N N N N N Ta Ta Ta Ta Ta Ta Ta Ta Ta Ta Ta Ta Ta N N N N N N N N N N N N N Ta Ta Ta Ta Ta Ta Ta Ta Ta Ta Ta Ta Ta Rh Rh Rh Rh Rh Rh Rh Rh Rh Rh Rh Rh Rh Rh Rh Rh Rh Rh Rh Rh Rh Rh Rh Rh Rh Rh Rh Rh Rh Rh Rh Rh Rh Rh Rh Rh Rh Rh Rh Rh Rh Rh Rh Rh Rh Rh Rh Rh Rh Rh Rh Rh Rh Rh Rh Rh Rh Rh Rh Rh Rh Rh Rh Rh Rh Rh Rh Rh Rh Rh Rh Rh Rh Rh Rh Rh Rh Rh Ru", "lowest_form_A": [[-4.19, 4.28, 20.4], [-6.25, 6.43, 20.37], [3.67, 3.55, 20.37], [2.47, 8.57, 20.37], [1.62, 5.72, 20.35], [0.8, 2.88, 20.37], [0.4, 10.71, 20.4], [-0.43, 7.85, 20.37], [-1.28, 5.03, 20.37], [-7.46, 11.48, 20.4], [-2.5, 10.01, 20.39], [-3.35, 7.15, 20.39], [-5.4, 9.31, 20.39], [-2.53, 3.9, 21.87], [-4.65, 5.93, 21.86], [5.28, 3.03, 21.87], [-6.62, 8.07, 21.86], [3.23, 5.2, 21.83], [-2.97, 11.68, 21.86], [-8.63, 10.22, 21.87], [1.27, 7.37, 21.83], [0.37, 4.59, 21.83], [-5.81, 11.04, 21.86], [-0.8, 9.49, 21.86], [-1.66, 6.72, 21.86], [-3.75, 8.82, 21.84], [0.38, 0.38, 0.05], [-6.38, 5.85, 24.04], [-7.96, 8.1, 24.03], [-3.88, 7.31, 0.05], [3.0, 0.16, 0.05], [-3.61, 5.72, 24.09], [-5.05, 8.05, 24.04], [-6.5, 10.25, 24.09], [0.36, 3.27, 24.04], [-1.03, 5.54, 24.03], [-2.44, 8.08, 24.04], [-3.77, 10.33, 24.04], [3.1, 3.51, 24.03], [1.62, 5.72, 23.97], [0.14, 8.04, 24.04], [-1.14, 10.49, 24.09], [-2.59, 3.88, 13.19], [-4.66, 5.95, 13.2], [5.22, 3.05, 13.21], [-6.65, 8.11, 13.19], [3.22, 5.21, 13.24], [2.36, 2.38, 13.22], [2.02, 10.27, 13.05], [1.26, 7.38, 13.22], [0.35, 4.59, 13.24], [-0.49, 1.76, 13.19], [-0.86, 9.48, 13.21], [-1.7, 6.7, 13.21], [-3.78, 8.83, 13.2], [-4.23, 4.29, 14.67], [4.48, 6.44, 14.69], [3.64, 3.56, 14.71], [2.44, 8.61, 14.64], [1.6, 5.72, 14.72], [0.76, 2.88, 14.7], [0.35, 10.72, 14.64], [-0.46, 7.85, 14.69], [-1.31, 5.02, 14.69], [-2.14, 2.16, 14.62], [-2.54, 10.02, 14.67], [-3.38, 7.15, 14.66], [-5.43, 9.33, 14.66], [-2.55, 3.82, 16.08], [-4.61, 5.96, 16.09], [5.32, 3.09, 16.09], [-6.67, 8.12, 16.08], [3.25, 5.25, 16.1], [2.42, 2.38, 16.1], [2.02, 10.26, 16.04], [1.19, 7.4, 16.09], [0.35, 4.53, 16.1], [-5.85, 10.98, 16.08], [-0.88, 9.54, 16.09], [-1.71, 6.68, 16.09], [-3.78, 8.83, 16.08], [-4.19, 4.29, 17.53], [-6.25, 6.44, 17.53], [3.68, 3.56, 17.53], [2.44, 8.6, 17.52], [1.61, 5.72, 17.53], [0.78, 2.86, 17.53], [0.38, 10.73, 17.52], [-0.46, 7.87, 17.53], [-1.3, 5.01, 17.53], [-7.5, 11.45, 17.52], [-2.52, 10.01, 17.53], [-3.36, 7.15, 17.53], [-5.42, 9.31, 17.52], [-2.53, 3.81, 18.97], [-4.6, 5.96, 18.97], [5.34, 3.08, 18.98], [-6.65, 8.11, 18.96], [3.27, 5.24, 18.96], [-2.93, 11.68, 18.97], [-8.71, 10.26, 18.96], [1.21, 7.39, 18.96], [0.37, 4.53, 18.96], [-5.83, 10.98, 18.97], [-0.86, 9.53, 18.97], [-1.7, 6.68, 18.97], [-3.76, 8.82, 18.97], [-3.72, 8.81, 2.25], [0.32, 1.89, 2.18], [-1.06, 4.18, 2.14], [-2.43, 6.48, 2.18], [-0.99, 8.78, 2.18], [3.04, 1.79, 2.18], [1.67, 4.16, 2.13], [0.3, 6.48, 2.13], [1.7, 8.83, 2.14], [5.72, 1.81, 2.14], [4.34, 4.11, 2.14], [3.0, 6.49, 2.13], [4.36, 8.86, 2.18], [8.38, 1.87, 2.14], [7.0, 4.14, 2.14], [5.64, 6.46, 2.19], [-2.35, 8.03, 4.38], [1.68, 1.06, 4.38], [0.34, 3.4, 4.36], [-1.01, 5.71, 4.35], [0.35, 8.02, 4.35], [4.38, 1.04, 4.36], [3.02, 3.37, 4.36], [1.67, 5.71, 4.35], [3.02, 8.03, 4.35], [7.06, 1.05, 4.33], [5.7, 3.36, 4.34], [4.34, 5.69, 4.35], [-5.06, 8.03, 4.39], [-1.0, 1.07, 4.35], [-2.35, 3.39, 4.34], [-3.72, 5.7, 4.36], [-0.97, 7.27, 6.57], [-2.33, 9.59, 6.57], [1.68, 2.61, 6.56], [0.36, 4.93, 6.57], [1.7, 7.25, 6.57], [0.35, 9.59, 6.55], [4.38, 2.61, 6.55], [3.04, 4.92, 6.57], [4.37, 7.23, 6.56], [3.02, 9.56, 6.52], [7.07, 2.59, 6.51], [5.73, 4.92, 6.54], [-3.68, 7.25, 6.55], [-5.04, 9.57, 6.55], [-1.0, 2.59, 6.54], [-2.31, 4.93, 6.53], [0.34, 6.5, 8.78], [3.04, 1.82, 8.74], [1.72, 4.14, 8.78], [3.05, 6.48, 8.77], [1.65, 8.82, 8.76], [5.75, 1.82, 8.74], [4.43, 4.17, 8.76], [-4.96, 6.47, 8.74], [4.38, 8.76, 8.72], [8.41, 1.76, 8.7], [-3.6, 4.14, 8.7], [-2.29, 6.51, 8.73], [-3.66, 8.8, 8.73], [0.34, 1.78, 8.76], [-0.95, 4.13, 8.73], [1.7, 5.69, 11.11], [0.3, 8.07, 10.98], [-0.92, 10.49, 10.97], [3.18, 3.48, 11.06], [4.43, 5.76, 11.02], [2.9, 8.04, 10.98], [5.89, 3.4, 10.88], [-3.52, 5.67, 10.99], [-4.98, 7.99, 11.02], [-6.46, 10.22, 10.94], [-2.23, 3.21, 10.86], [-0.91, 5.57, 11.04], [-2.31, 8.07, 11.01], [-3.67, 10.34, 11.02], [0.47, 3.28, 11.05], [-1.0, 8.86, 8.74]], "top_of_the_easiest_route_A": [[-4.19, 4.28, 20.4], [-6.25, 6.43, 20.37], [3.67, 3.55, 20.37], [2.47, 8.57, 20.37], [1.62, 5.72, 20.35], [0.8, 2.88, 20.37], [0.4, 10.71, 20.4], [-0.43, 7.85, 20.37], [-1.28, 5.03, 20.37], [-7.46, 11.48, 20.4], [-2.5, 10.01, 20.39], [-3.35, 7.15, 20.39], [-5.4, 9.31, 20.39], [-2.53, 3.9, 21.87], [-4.65, 5.93, 21.86], [5.28, 3.03, 21.87], [-6.62, 8.07, 21.86], [3.23, 5.2, 21.83], [-2.97, 11.68, 21.86], [-8.63, 10.22, 21.87], [1.27, 7.37, 21.83], [0.37, 4.59, 21.83], [-5.81, 11.04, 21.86], [-0.8, 9.49, 21.86], [-1.66, 6.72, 21.86], [-3.75, 8.82, 21.84], [0.38, 0.38, 0.05], [-6.38, 5.85, 24.04], [-7.96, 8.1, 24.03], [-3.88, 7.31, 0.05], [3.0, 0.16, 0.05], [-3.61, 5.72, 24.09], [-5.05, 8.05, 24.04], [-6.5, 10.25, 24.09], [0.36, 3.27, 24.04], [-1.03, 5.54, 24.03], [-2.44, 8.08, 24.04], [-3.77, 10.33, 24.04], [3.1, 3.51, 24.03], [1.62, 5.72, 23.97], [0.14, 8.04, 24.04], [-1.14, 10.49, 24.09], [-2.56, 3.91, 13.19], [-4.64, 5.97, 13.22], [5.24, 3.08, 13.21], [-6.63, 8.07, 13.2], [3.24, 5.22, 13.24], [2.38, 2.39, 13.2], [2.09, 10.26, 13.17], [1.22, 7.39, 13.23], [0.35, 4.59, 13.25], [-0.48, 1.78, 13.21], [-0.85, 9.52, 13.22], [-1.72, 6.76, 13.14], [-3.82, 8.88, 13.22], [-4.21, 4.3, 14.67], [4.5, 6.44, 14.7], [3.65, 3.58, 14.7], [2.46, 8.59, 14.67], [1.61, 5.74, 14.71], [0.77, 2.88, 14.7], [0.37, 10.73, 14.66], [-0.46, 7.87, 14.68], [-1.31, 5.05, 14.68], [-2.12, 2.18, 14.67], [-2.52, 10.03, 14.68], [-3.37, 7.17, 14.66], [-5.43, 9.33, 14.68], [-2.54, 3.83, 16.09], [-4.6, 5.97, 16.09], [5.33, 3.1, 16.09], [-6.66, 8.12, 16.09], [3.26, 5.25, 16.1], [2.43, 2.38, 16.1], [2.03, 10.27, 16.08], [1.2, 7.4, 16.09], [0.36, 4.55, 16.1], [-5.84, 10.99, 16.09], [-0.87, 9.55, 16.09], [-1.71, 6.69, 16.08], [-3.77, 8.84, 16.09], [-4.18, 4.29, 17.53], [-6.24, 6.45, 17.53], [3.68, 3.57, 17.53], [2.44, 8.6, 17.53], [1.61, 5.73, 17.53], [0.78, 2.86, 17.53], [0.38, 10.74, 17.53], [-0.46, 7.88, 17.53], [-1.3, 5.02, 17.53], [-7.49, 11.46, 17.53], [-2.52, 10.02, 17.54], [-3.35, 7.16, 17.53], [-5.42, 9.31, 17.53], [-2.52, 3.82, 18.98], [-4.59, 5.96, 18.97], [5.34, 3.09, 18.98], [-6.65, 8.12, 18.97], [3.27, 5.24, 18.96], [-2.93, 11.68, 18.97], [-8.71, 10.26, 18.97], [1.21, 7.4, 18.96], [0.37, 4.54, 18.96], [-5.82, 10.98, 18.97], [-0.86, 9.54, 18.97], [-1.7, 6.68, 18.97], [-3.76, 8.83, 18.97], [-3.73, 8.8, 2.25], [0.31, 1.88, 2.18], [-1.08, 4.18, 2.14], [-2.44, 6.47, 2.17], [-1.0, 8.77, 2.17], [3.03, 1.78, 2.17], [1.66, 4.15, 2.12], [0.3, 6.46, 2.13], [1.69, 8.82, 2.13], [5.71, 1.8, 2.13], [4.33, 4.11, 2.14], [2.99, 6.48, 2.13], [4.36, 8.85, 2.18], [8.37, 1.86, 2.14], [6.99, 4.13, 2.13], [5.63, 6.45, 2.18], [-2.36, 8.01, 4.38], [1.66, 1.05, 4.38], [0.32, 3.38, 4.35], [-1.02, 5.7, 4.35], [0.33, 8.0, 4.33], [4.36, 1.02, 4.34], [2.99, 3.36, 4.34], [1.66, 5.68, 4.33], [3.01, 8.0, 4.34], [7.05, 1.02, 4.33], [5.69, 3.36, 4.33], [4.33, 5.68, 4.35], [-5.07, 8.01, 4.38], [-1.02, 1.05, 4.35], [-2.36, 3.38, 4.34], [-3.72, 5.69, 4.35], [-1.01, 7.23, 6.57], [-2.36, 9.57, 6.52], [1.66, 2.6, 6.55], [0.33, 4.9, 6.58], [1.66, 7.2, 6.54], [0.32, 9.55, 6.5], [4.35, 2.6, 6.5], [3.01, 4.91, 6.56], [4.35, 7.21, 6.55], [3.01, 9.54, 6.5], [7.06, 2.57, 6.48], [5.72, 4.9, 6.52], [-3.68, 7.23, 6.54], [-5.05, 9.55, 6.55], [-1.01, 2.57, 6.54], [-2.33, 4.91, 6.54], [0.3, 6.44, 8.8], [-1.03, 8.83, 8.73], [3.03, 1.83, 8.7], [1.7, 4.12, 8.79], [3.01, 6.46, 8.78], [1.65, 8.75, 8.66], [5.69, 1.82, 8.64], [4.42, 4.16, 8.73], [-5.02, 6.45, 8.7], [4.34, 8.75, 8.68], [8.37, 1.74, 8.67], [-3.66, 4.13, 8.65], [-2.35, 6.5, 8.84], [-3.7, 8.79, 8.7], [0.33, 1.75, 8.78], [-1.01, 4.05, 8.76], [1.65, 5.63, 11.1], [-0.18, 7.86, 11.11], [-0.97, 10.5, 10.97], [3.31, 3.61, 11.11], [4.53, 6.07, 11.1], [2.62, 8.0, 11.08], [1.56, 10.23, 10.73], [5.93, 3.31, 10.85], [-6.03, 9.63, 11.14], [-1.97, 2.74, 11.07], [-0.92, 5.31, 11.07], [-3.42, 5.37, 10.99], [-3.49, 10.26, 10.91], [0.63, 3.15, 11.12], [-4.11, 7.73, 10.99]]}, "notes_on_the_results": {"doubts": ["For Ru in place of Rh, with one Rh vacancy, in the perfect crystal: the final single point at its highest point in any direction is magnetic, which lowers it by 0.15 eV in r²SCAN, and it wasn't relaxed in that state."]}, "run_times": ["search for forms and paths on the learned potential PET-MAD, 20 runs (107 to 187 atoms): 2 to 3,655 s each on 8 vCPUs (AMD EPYC, Intel Xeon).", "search for forms and paths on the learned potential PET-MAD, 2 runs (186 to 188 atoms): 4,471 to 15,932 s each on 16 vCPUs (AMD EPYC).", "force constants on the learned potential PET-MAD, from which DFT's optimiser starts, 28 runs (186 to 187 atoms): 49 to 314 s each on 8 vCPUs (AMD EPYC, Intel Xeon).", "r²SCAN relaxations of forms, paths and saddles in the DFT code, 29 runs (186 to 187 atoms): 19 to 244 s each on one H100.", "r²SCAN single point, with a search for lower electronic states, in the DFT code, 19 runs (107 to 187 atoms): 38 to 126 s each on one H100.", "PBEsol stresses of the perfect crystal, for its lattice, in the DFT code (1 atoms): 6 s on 16 vCPUs (AMD EPYC).", "PBEsol single point, with a search for lower electronic states, in the DFT code, 10 runs (107 to 187 atoms): 25 to 53 s each on one H100.", "RPBE stresses of the perfect crystal, for its lattice, in the DFT code (1 atoms): 5 s on 16 vCPUs (AMD EPYC).", "RPBE single point, with a search for lower electronic states, in the DFT code, 10 runs (107 to 187 atoms): 28 to 63 s each on one H100.", "r²SCAN single point, with a search for lower electronic states, in the DFT code (187 atoms): 94 s on one H200.", "PBEsol single point, with a search for lower electronic states, in the DFT code, 2 runs (108 to 187 atoms): 21 to 45 s each on one H200.", "RPBE single point, with a search for lower electronic states, in the DFT code, 2 runs (108 to 187 atoms): 22 to 50 s each on one H200.", "r²SCAN relaxations of forms, paths and saddles in the DFT code, 6 runs (107 to 108 atoms): 222 to 502 s each on 8 vCPUs (AMD EPYC)."]}